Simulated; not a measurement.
{"film": "amorphous In–Ga–Zn oxide (In:Ga:Zn = 3:1:1)", "defect": "one Cl in place of an O", "series": "Cl atoms in place of O in amorphous In–Ga–Zn oxide (In:Ga:Zn = 3:1:1), from site to site", "method": "Plane-wave PAW DFT in our DFT code, at the one k-point (¼, ¼, ¼) and at the film's own fixed lattice. r²SCAN found the structures, with the middle of a smooth cutoff at 330 eV in the searches and then at 540 eV. HSE06, DD-PBE0 and HISS are single points at those structures, at 510 eV. DD-PBE0 has 1/ε∞ = 0.26 of exact exchange, by the film's calculated ε∞, and HISS is a double range-separated hybrid. An even number of electrons was relaxed without spin, and then tested for a lower magnetic state in r²SCAN, but not in the hybrids. \"HSE06, relaxed\" is no single point, but has each structure converged again in HSE06. At each charge DFT relaxed starting structures about the site. Where a first round of those gave a form of the wanted sort, with an even number of electrons, a learned potential proposed more. The lowest form of that sort was taken, which needn't be the lowest in the cell. Where hops were searched, it then settled, step by step, into any lower minimum that it reaches with its charge kept, either over less than 0.2 eV or, if that minimum is no hop away, by a way no higher than its lowest hop. The film wasn't annealed about it. At +1 it's the ion Cl⁻ at the chosen O's site, or within 2.5 Å of it. At −1, r²SCAN searched for a form that traps two further electrons on metals, of which one lies within 4.2 Å of that site or of the ion. Where there is none, or the level (+1/−1) lies over the conduction edge, it's a shallow donor as far as this search shows, and any such trap is at most metastable. Its starts had the ion at or beside its site, so that form and level are for an ion that has had no time to diffuse away. Parting into a neutral vacancy and a distant ion is often lower, and is estimated apart, where both were calculated. That adds the vacancy's formation energy to that of the added ion that is its cell's lowest in r²SCAN, with no interaction or barrier. Charge 0 wasn't searched, since all three traps of one electron that we tested gave it to the band in a larger cell. A hop moves the defect by over 1.5 Å, or changes which anions are bonded to each other. It keeps its charge all the way, and in r²SCAN has a barrier back of at least 0.15 eV. Ways on which the charge leaves for a band weren't aimed at, and don't count. A move of under 2.5 Å counts only if the ion both loses a metal and gains one. Changing places with an O was hardly searched. A hop may only cross the void that it's in, and leaving that can take several times as much, so the lowest doesn't show how mobile it is. Its hops were aimed at places between the film's atoms. Most leave its own site vacant, though an O may move in. Those by way of a second vacancy, which may be far lower, weren't searched. A hop's barrier is r²SCAN's highest saddle over the start, with no zero-point energy or correction for images. Where it has several, those within 0.1 eV of that one were tested too, and some lower ones, as where its prefactor is large. Its rate adds the waiting time over any of them that lengthens the wait by a quarter or more in some method. An untested one may still be the slowest. A rate is along that one way, and counts no time in any minimum but the start. A hop's end may fall further. A single hop may be undone, so these aren't the activation energies of diffusion. Climbing-image nudged elastic bands (NEBs) ran towards the likeliest neighbouring minima. A saddle was sought at each hump, and any that converged was relaxed down both sides, until saddles, or NEBs with no hump, joined the two ends, or a few rounds had run. The lowest hops found are given, with each sort of end in turn. Rates are from harmonic transition-state theory with quantum modes and no thermal expansion, times Skodje and Truhlar's tunnelling factor for a parabolic barrier. A prefactor is one saddle's rate divided by exp(−barrier/kT), so it includes the zero-point energy, which the barrier leaves out. Every method's rate has r²SCAN's prefactor, in which any other mode within 15 cm⁻¹ of zero counts as 15. The modes are the whole cell's, at the lower cutoff. Structures and charges are r²SCAN's. A way that was still unjoined after a few rounds of NEBs was dropped, unless those put it under every joined hop, in which case more were run. In, Ga and Zn count as bonded to O, F or N within 2.65, 2.35 and 2.5 Å, and to Cl within 0.35 more. Two anions are bonded within 2.1 Å, or 2.3 with Cl. A metal's count of O leaves out an added O₂. Its bond to O is broken or made if it passes that length by 0.15 Å on both sides.", "film's_making": "The film is modelled by 8 cubic, periodic and stoichiometric cells of 168 atoms, with no surface and no hydrogen of their own. A learned potential cooled each from a melt, at 10 K/ps from 1,900 to 700 K, at no pressure. r²SCAN relaxed the cells to zero pressure, though a cube keeps a shear stress of about 1 GPa, and aged them: it put a vacancy (neutral, and +2) or a proton at each O, or a hydride beside each metal atom, relaxed, undid that and relaxed again, and kept any form that was over 0.04 eV lower with no O–O or metal–metal bond. A wider search can still find lower ones. A sputtered or ALD film isn't made so, and its structure may differ.", "known_errors": "At 14 sites of seven such defects in two compositions, r²SCAN's search was repeated with about twice the starts and paths. Two, of F and Cl in an O's place, found lower starts and hadn't ended. Of the others' 14 lowest barriers, eight stayed within 0.05 eV, and six fell, by 3 to 23%, so a lower hop is often missed. Converged again in cells four times as large, in r²SCAN at the lower cutoff, 13 barriers moved by 0.06 eV (root mean square; 4% of their mean), and one of them by about 20%. Another, which moves 26 atoms, didn't converge there. At the same structures, 94 r²SCAN barriers, none of them O₂'s, differed in VASP by 0.05 eV (root mean square; 4% of their mean), and the oxide ion's by 9%. Against the RPA at the same structures, 131 barriers of F, Cl, N₂ and the oxide ion differed by 8% in r²SCAN, 4% in HSE06, 5% in DD-PBE0 and 14% in HISS (root mean squares, over their mean of 1.3 eV). These defects' prefactors weren't tested, and nor was the harmonic approximation.", "lab_check": "We know of no measured barrier or rate that is surely this defect's, so these values are unchecked.", "cell": {"atoms": "In42 Ga14 Zn14 O98", "side_Å": 13.04, "film's_density_g/cm³": 6.27}, "site": "cell 6, site 84 (In4), an O that was chosen at random, apart from its cell's others", "charges": [{"charge": "+1", "start": {"it_is": "a chloride ion", "its_anions": [{"atom": "Cl", "its_metals_(and_how_many_O_each_has)": "In at 2.59 Å (5 O), In at 2.71 Å (4 O), In at 2.92 Å (6 O), In at 2.97 Å (5 O)", "Bader_charge_e": -0.66}]}, "search": "36 relaxations at neighbouring places, 42 NEBs and 12 saddles, some of which may be the same", "hops": [{"hop": "Cl moves to another place", "its_move_Å": 2.44, "its_metals": {"kept": "In", "lost": "In3", "gained": "In3"}, "from_its_site_at_the_start_and_the_end_Å": [0.6, 2.9], "an_O_ends_within_1_Å_of_where_it_was": false, "saddles_on_the_way": 5, "film's_change": {"furthest_move": "O by 2.80 Å", "move_over_0.5_Å": "4 O, 1 Cl, 1 Zn and 1 In", "bonds_broken": "5 In–O, 1 Ga–O and 3 Zn–O", "bonds_made": "4 In–O and 3 Zn–O"}, "saddle": {"its_unstable_mode_moves_most": "Cl", "its_anions": [{"atom": "Cl", "its_metals_(and_how_many_O_each_has)": "In at 2.50 Å (5 O)", "Bader_charge_e": -0.66}], "atoms_within_3.5_Å_of_the_moving_Cl_xyz": "Cl 0.00 0.00 0.00; In -0.34 -2.47 -0.12; O 2.23 -0.15 -1.55; O -2.50 0.79 1.10; O -0.55 -0.14 2.94; In 0.76 1.45 2.65; O -2.41 -2.07 0.00; In 1.46 1.50 -2.43; O 0.38 -2.51 -2.14; O -0.15 2.98 1.57", "imaginary_wavenumber_cm⁻¹": 90}, "end": {"it_is": "a chloride ion", "its_anions": [{"atom": "Cl", "its_metals_(and_how_many_O_each_has)": "In at 2.48 Å (5 O), In at 2.67 Å (5 O), In at 2.86 Å (5 O), In at 2.98 Å (6 O)", "Bader_charge_e": -0.65}]}, "end_over_the_start_eV": {"r²SCAN": 1.96, "HSE06": 1.77, "DD-PBE0": 1.76, "HISS": 1.58, "HSE06, relaxed": 1.79}, "barrier_eV": {"r²SCAN": 2.46, "HSE06": 2.28, "DD-PBE0": 2.27, "HISS": 2.1, "HSE06, relaxed": 2.29}, "barrier's_range_across_methods": {"eV": 0.36, "percent_of_their_mean": 16}, "zero-point_change_eV": 0.09, "rates": {"100 °C": {"prefactor_THz": 0.07, "log10_of_the_rate_per_second": {"r²SCAN": -22.4, "HSE06": -19.9, "DD-PBE0": -19.8, "HISS": -17.5, "HSE06, relaxed": -20.1}, "range_in_decades": 4.9}, "250 °C": {"prefactor_THz": 0.11, "log10_of_the_rate_per_second": {"r²SCAN": -12.7, "HSE06": -10.9, "DD-PBE0": -10.8, "HISS": -9.2, "HSE06, relaxed": -11.1}, "range_in_decades": 3.5}, "400 °C": {"prefactor_THz": 0.13, "log10_of_the_rate_per_second": {"r²SCAN": -7.3, "HSE06": -5.9, "DD-PBE0": -5.9, "HISS": -4.6, "HSE06, relaxed": -6.0}, "range_in_decades": 2.7}}}], "barriers_of_the_other_hops_that_were_found,_in_r²SCAN_at_the_lower_cutoff_eV": [2.71, 3.13, 3.96], "notes": ["While its hops were searched, it settled 0.18 eV under the first search's lowest form, in r²SCAN, and they start from there."]}], "note_on_the_runs": "A run of rough relaxations has up to four, with the time of all and the steps of the longest.", "run_times": ["rough r²SCAN relaxations of a search, in our DFT code, 10 runs (168 atoms): 340 to 1,980 s each on 4 vCPUs (AMD EPYC, Intel Xeon).", "rough r²SCAN bands, with their saddles and descents, in our DFT code, 42 runs (168 atoms): 388 to 2,434 s each on 4 vCPUs (AMD EPYC, Intel Xeon).", "r²SCAN saddle search and single point, in our DFT code (168 atoms): 328 s on 8 vCPUs (AMD EPYC).", "single points in HSE06, DD-PBE0, HISS, with the search for lower states, in our DFT code, 2 runs (168 atoms): 40 to 55 s each on one H100.", "HSE06 saddle search and single point, in our DFT code (168 atoms): 35 s on one H100.", "r²SCAN relaxation and single point, in our DFT code (168 atoms): 216 s on 8 vCPUs (AMD EPYC).", "HSE06 relaxation and single point, in our DFT code (168 atoms): 23 s on one H100.", "the whole cell's rough r²SCAN force constants, by finite differences, in our DFT code, 2 runs (168 atoms): 200 to 221 s each on one H100."]}